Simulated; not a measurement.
{"formula": "Ca5Pt2In", "space_group": "I4/mcm", "property": "plasma frequency and Fermi velocity", "method": {"name": "r²SCAN", "program": "The DFT code and BoltzTraP2 26.3.1", "known_error": "In our tests on 28 metals, its plasma frequencies missed the measured ones by 13% in the median and were mostly too high, most of all in the magnets Fe and FeSn, at 1.7 and 2.6 times the measured."}, "notes": ["BoltzTraP2 interpolated the bands from 6517 irreducible k-points. The sums over the Fermi surface are at 300 K, without spin–orbit coupling. The plasma frequency is Drude's, unscreened. All electrons are taken to have one mean free path λ, which isn't calculated. Correlations that make electrons heavier are left out."], "values": {"plasma_frequency_eV": 1.92, "rms_fermi_velocity_1e5_m_per_s": 4.04, "resistivity_times_mean_free_path_1e-16_ohm_m2": 58.3, "lowest_plasma_frequency_eV": 1.88, "highest_plasma_frequency_eV": 1.94, "resistivity_times_mean_free_path_along_best_axis_1e-16_ohm_m2": 56.7, "resistivity_times_mean_free_path_along_worst_axis_1e-16_ohm_m2": 61.9}, "structure": {"cell": {"a": 7.851, "c": 14.393}, "sites": [["Ca", "4c", 0, 0, 0], ["Ca", "16l", 0.1698, 0.6698, 0.1342], ["Pt", "8h", 0.3742, 0.8742, 0], ["In", "4a", 0, 0, 0.25]], "relaxed_in": "r²SCAN", "starting_structure": "a guess, made by putting other elements into another crystal's structure, and relaxing or resizing it with learned potentials"}, "ground_state": {"method": "r²SCAN", "program": "dft", "energy_above_hull_meV_per_atom": 0, "magnetic_order": "none"}, "notes_on_the_results": {"notes": ["The plasma frequency is 1.94 eV in the ab plane and 1.88 along c, with a root mean square of 1.92. On their own k-mesh, these sums have 0.24 states per eV and atom at the Fermi level.", "The resistivity times λ is 56.7 × 10⁻¹⁶ Ω m² in the ab plane and 61.9 along c, with a harmonic mean of 58.3."]}, "run_times": {"this_property": ["r²SCAN single point with band energies, 19 runs (16 atoms, 5×5×5 k-mesh): from 11 s (bands at 27 k-points) to 1.9 min (bands at 1,133 k-points) on 16 vCPUs (AMD EPYC), summing to 18 min.", "BoltzTraP2, band interpolation and Boltzmann transport, 6 runs (16 atoms, 6 bands): from 2 s (27 irreducible k-points) to 35 s (2,266 irreducible k-points) on 4 vCPUs (AMD EPYC), summing to 53 s.", "BoltzTraP2, band interpolation and Boltzmann transport (16 atoms, 6 bands, 6,517 irreducible k-points): 3.0 min on 32 vCPUs (Intel Xeon).", "Together these used 6.4 vCPU-hours."]}}